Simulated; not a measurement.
{"material": "amorphous Si₇₁Mg₂₀Al₉ oxide", "family": "silicate, aluminate and oxynitride glasses", "design": {"Al": 9, "Mg": 20, "Sr": 0, "La": 0, "Y": 0, "Sc": 0, "Ta": 0, "Ti": 0, "nitrogen": 0}, "nominal_atomic_percent": {"Si": 25.77, "Mg": 7.26, "Al": 3.27, "O": 63.7}, "method": "One small cell of this glass, which a learned potential quenched from the melt. r²SCAN in the DFT code relaxed the atoms without spin, in a cell whose volume the potential had set, and HSE06 was run on the result. A gap lies between a cell's highest filled and lowest empty levels at Γ, so tail and defect states count. The formation energy is from the elements' crystals and O₂ and N₂ molecules, with no correction. The quench is many orders of magnitude faster than any real melt's, and the glass has no hydrogen or pores, so a deposited film may be denser or lighter. This composition may crystallise or unmix when it is really melted.", "check_against_measurements": "None of these values has been checked against measurements.", "atoms_in_the_cell": {"Al": 2, "Mg": 6, "O": 51, "Si": 21}, "shows_crystalline_order": false, "formation_energy_ev_per_atom": -2.925, "r2scan_gap_ev": 4.319, "hse06_gap_ev": 5.421, "relaxation": {"converged": true, "steps": 6, "energy_change_ev": -0.08, "largest_force_left_ev_per_angstrom": 0.021}, "structure_from_the_learned_potential": {"cubic_cell_side_angstrom": 10.426, "positions_angstrom": {"Al": [[1.123, 5.66, 4.366], [9.718, 8.946, 8.354]], "Mg": [[9.863, 3.506, 4.762], [5.516, 4.025, 2.813], [8.563, 6.12, 2.857], [6.799, 1.697, 4.136], [1.037, 1.293, 8.211], [0.442, 7.678, 0.457]], "O": [[8.716, 4.04, 1.37], [4.229, 5.556, 2.058], [1.724, 9.911, 4.688], [8.093, 3.742, 7.246], [5.437, 7.344, 0.544], [1.577, 1.634, 3.006], [9.877, 5.307, 4.023], [10.312, 10.14, 7.153], [5.362, 7.765, 3.18], [9.745, 2.024, 8.429], [5.26, 3.002, 4.53], [8.358, 1.376, 6.243], [4.695, 9.72, 10.121], [3.393, 7.635, 9.218], [9.335, 9.54, 9.978], [5.031, 1.969, 6.926], [6.591, 2.514, 2.207], [9.339, 6.524, 0.958], [1.96, 6.97, 1.348], [1.998, 4.877, 3.06], [0.724, 7.927, 8.851], [6.891, 6.041, 7.235], [1.797, 3.472, 8.38], [3.093, 0.81, 1.047], [2.423, 8.485, 6.874], [2.482, 0.35, 8.933], [8.52, 9.671, 2.089], [8.084, 7.718, 3.769], [8.671, 2.441, 3.559], [6.618, 9.937, 4.04], [5.888, 8.095, 8.483], [6.25, 8.113, 5.868], [1.12, 2.366, 0.34], [3.006, 1.749, 5.253], [7.946, 5.195, 9.507], [2.516, 4.55, 0.406], [4.606, 1.851, 9.567], [2.151, 5.966, 7.722], [4.058, 9.023, 4.89], [0.521, 10.415, 1.291], [3.545, 4.052, 6.43], [0.375, 1.573, 5.354], [6.659, 5.62, 2.384], [5.823, 3.964, 8.542], [8.781, 1.501, 0.952], [1.078, 4.47, 5.829], [7.059, 1.662, 8.533], [0.046, 4.664, 9.892], [1.882, 7.219, 4.693], [8.36, 8.227, 7.581], [9.219, 9.987, 4.616]], "Si": [[8.196, 2.62, 1.993], [2.578, 5.558, 1.729], [5.48, 6.657, 2.011], [9.338, 10.411, 0.91], [6.895, 7.665, 7.292], [2.519, 8.582, 5.247], [1.385, 3.781, 9.985], [1.749, 1.081, 4.52], [5.587, 2.354, 8.411], [4.213, 2.733, 5.741], [9.661, 0.452, 5.861], [2.178, 7.533, 8.153], [2.12, 4.501, 7.078], [3.682, 0.55, 9.954], [7.187, 4.77, 8.149], [9.098, 5.12, 0.208], [8.166, 9.259, 3.611], [8.366, 2.184, 7.717], [4.85, 8.184, 9.697], [5.585, 8.656, 4.514], [1.591, 1.221, 1.422]]}}, "structure_relaxed_by_dft": {"cubic_cell_side_angstrom": 10.426, "positions_angstrom": {"Al": [[1.092, 5.651, 4.348], [9.713, 8.944, 8.368]], "Mg": [[9.856, 3.475, 4.733], [5.477, 4.022, 2.755], [8.553, 6.1, 2.844], [6.743, 1.668, 4.03], [1.02, 1.285, 8.284], [0.439, 7.643, 0.427]], "O": [[8.732, 4.043, 1.394], [4.211, 5.569, 2.089], [1.729, 9.896, 4.657], [8.096, 3.739, 7.269], [5.398, 7.333, 0.534], [1.604, 1.667, 3.019], [9.851, 5.271, 4.014], [10.325, 10.166, 7.196], [5.372, 7.753, 3.171], [9.739, 2.039, 8.488], [5.238, 2.971, 4.506], [8.392, 1.389, 6.275], [4.7, 9.728, 10.129], [3.369, 7.663, 9.205], [9.372, 9.517, 10.016], [5.026, 1.98, 6.936], [6.578, 2.527, 2.157], [9.34, 6.513, 0.966], [1.952, 6.996, 1.353], [1.964, 4.877, 3.034], [0.718, 7.914, 8.826], [6.904, 6.041, 7.25], [1.805, 3.475, 8.379], [3.127, 0.832, 1.083], [2.413, 8.494, 6.85], [2.473, 0.354, 8.989], [8.571, 9.698, 2.13], [8.11, 7.699, 3.768], [8.64, 2.411, 3.535], [6.634, 9.922, 4.03], [5.865, 8.093, 8.472], [6.264, 8.098, 5.861], [1.164, 2.404, 0.352], [3.002, 1.741, 5.277], [7.944, 5.171, 9.529], [2.544, 4.595, 0.384], [4.597, 1.858, 9.575], [2.155, 5.977, 7.683], [4.067, 9.009, 4.885], [0.537, 0.051, 1.295], [3.548, 4.058, 6.413], [0.377, 1.556, 5.341], [6.65, 5.609, 2.346], [5.815, 3.971, 8.541], [8.76, 1.506, 0.916], [1.069, 4.451, 5.819], [7.058, 1.675, 8.548], [0.061, 4.682, 9.905], [1.892, 7.202, 4.662], [8.346, 8.255, 7.585], [9.215, 9.939, 4.68]], "Si": [[8.185, 2.621, 1.967], [2.567, 5.588, 1.724], [5.472, 6.649, 1.998], [9.357, 0.008, 0.925], [6.885, 7.664, 7.296], [2.524, 8.563, 5.224], [1.41, 3.813, 9.986], [1.758, 1.073, 4.518], [5.585, 2.359, 8.424], [4.216, 2.732, 5.744], [9.668, 0.441, 5.886], [2.174, 7.54, 8.128], [2.115, 4.498, 7.061], [3.689, 0.555, 9.981], [7.187, 4.768, 8.163], [9.107, 5.11, 0.22], [8.187, 9.237, 3.632], [8.375, 2.189, 7.745], [4.828, 8.186, 9.694], [5.594, 8.638, 4.5], [1.62, 1.257, 1.434]]}}, "run_times": ["a learned potential's quench at 7 K/ps in LAMMPS, 4 melts to a run, 4 runs (397 to 402 atoms): 4,212 to 4,340 s each on 4 vCPUs (AMD EPYC).", "a learned potential's quench of 6 small cells in LAMMPS (80 atoms): 254 s on 4 vCPUs (AMD EPYC).", "r²SCAN relaxation, 6 runs (80 to 82 atoms): 24 to 145 s each on 16 vCPUs (Intel Xeon).", "r²SCAN single point, 6 runs (80 to 82 atoms): 8 to 21 s each on 16 vCPUs (Intel Xeon).", "HSE06 single point, 6 runs (80 to 82 atoms): 18 to 48 s each on 16 vCPUs (Intel Xeon)."]}